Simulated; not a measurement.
{"formula": "La2InSbO7", "space_group": "Imma", "property": "lattice thermal conductivity", "of": {"temperature_K": 300}, "method": {"name": "the phonons' Boltzmann equation with three-phonon, four-phonon and isotope scattering, and wave-like tunnelling between branches, on forces from r²SCAN", "program": "The DFT code, phono3py 4.13 and FourPhonon 1.3, with our own scripts for the force constants", "known_error": "In our test of r²SCAN near 300 K on 44 crystals that are bonded in three dimensions, it lay typically 13% above single crystals' measured values and 50% above polycrystals', and one in ten was off by a factor of 2."}, "notes": ["The crystal is taken as perfectly ordered, and any mixing of its elements on one kind of site, as in a solid solution, would usually lower the conductivity, and greatly if their masses differ widely.", "The conductivity is a mean over directions, for the perfect lattice as it is at 0 K, whether or not that survives to this temperature.", "The force constants were fitted to the forces in 64 randomly displaced supercells, with Born charges found by perturbation theory with r²SCAN.", "The strongest bonds set the cubic forces' share, which says little of a loosely held atom.", "The carriers' medians are weighted by the heat that each mode carries, and that of the free path needn't be the product of the other two. These medians follow whichever modes still carry the heat, so more scattering can raise them.", "Branches are counted from the lowest at each wavevector.", "The phonons' mesh has 250 wavevectors, and a listed mode's share of the heat is that of all its equivalent wavevectors together. The modes nearest Γ also stand for the longer waves that the mesh misses, so their shares, and those of the lowest frequencies, depend on the mesh.", "Tunnelling between branches is in the conductivity, and is left out of the shares of the heat and of the medians.", "An element's sites are numbered in the order in which the structure lists them.", "Wavevectors q are in the reciprocal axes of the conventional cell.", "The values leave out spin–orbit coupling.", "The remaining notes are on the crystal's structure and ground state.", "The gap in r²SCAN is typically 20 to 30% too narrow, by our tests."], "values": {"conductivity_W_per_m_K": 4.7, "conductivity_by_axis_W_per_m_K": {"a": 4.1, "b": 5.2, "c": 4.7}, "isotopically_pure_conductivity_W_per_m_K": 4.7, "conductivity_in_100_nm_grains_W_per_m_K": 3.1, "conductivity_by_axis_within_one_100_nm_grain_W_per_m_K": {"a": 2.9, "b": 3.4, "c": 3.0}, "frequency_below_which_heat_is_carried_in_100_nm_grains_cm-1": {"50%": 76, "90%": 240}, "percent_of_heat_by_the_lowest_three_branches_in_100_nm_grains": 46, "lattice_thermal_diffusivity_mm2_per_s": 2.0, "isochoric_heat_capacity_MJ_per_m3_K": 2.35, "heat_carriers": {"median_free_path_nm": 43, "median_speed_km_per_s": 3.1, "median_lifetime_ps": 11, "percent_of_heat_capacity_that_carries_half_the_heat": 0.59}, "frequency_below_which_heat_is_carried_cm-1": {"50%": 56, "90%": 179}, "percent_of_heat_by_frequency_cm-1": {"0 to 50": 44, "50 to 100": 31, "100 to 150": 13, "150 to 200": 4, "200 to 250": 3, "250 to 300": 1, "over 300": 4}, "percent_of_heat_by_branch": {"1": 25, "2": 24, "3": 11, "4": 5, "5": 2, "6": 7, "7 to 66": 26}, "modes_that_carry_the_most_heat": [{"branch": 3, "at": "q = (0, 0, 1/5)", "equivalent_wavevectors": 2, "frequency_cm-1": 38, "speed_km_per_s": 6.0, "lifetime_ps": 52, "percent_of_heat": 6.0}, {"branch": 1, "at": "q = (0, 1/5, 0)", "equivalent_wavevectors": 2, "frequency_cm-1": 28, "speed_km_per_s": 3.1, "lifetime_ps": 95, "percent_of_heat": 4.7}, {"branch": 2, "at": "q = (0, 1/5, 1/5)", "equivalent_wavevectors": 4, "frequency_cm-1": 35, "speed_km_per_s": 3.0, "lifetime_ps": 60, "percent_of_heat": 4.5}, {"branch": 1, "at": "q = (1/5, 0, 0)", "equivalent_wavevectors": 2, "frequency_cm-1": 29, "speed_km_per_s": 3.1, "lifetime_ps": 80, "percent_of_heat": 4.1}, {"branch": 6, "at": "q = (1/5, 1/5, 1/5)", "equivalent_wavevectors": 8, "frequency_cm-1": 85, "speed_km_per_s": 5.4, "lifetime_ps": 8.0, "percent_of_heat": 3.4}, {"branch": 2, "at": "q = (1/5, 0, 1/5)", "equivalent_wavevectors": 4, "frequency_cm-1": 36, "speed_km_per_s": 3.1, "lifetime_ps": 34, "percent_of_heat": 2.7}, {"branch": 1, "at": "q = (1/5, 1/5, 1/5)", "equivalent_wavevectors": 8, "frequency_cm-1": 44, "speed_km_per_s": 2.9, "lifetime_ps": 21, "percent_of_heat": 2.6}, {"branch": 1, "at": "q = (0, 1/5, 1/5)", "equivalent_wavevectors": 4, "frequency_cm-1": 34, "speed_km_per_s": 3.0, "lifetime_ps": 36, "percent_of_heat": 2.6}], "heat_capacity_weighted_anharmonic_linewidth_percent_of_frequency": 2.5, "cubic_forces_at_classical_thermal_displacements_percent_of_harmonic": 15, "four_phonon_percent_of_heat_carrying_phonons_scattering": 11, "tunnelling_percent_of_conductivity": 9}, "structure": {"cell": {"a": 7.546, "b": 7.673, "c": 10.758}, "sites": [["La", "4a", 0, 0, 0], ["La", "4c", 0.25, 0.25, 0.25], ["In", "4d", 0.25, 0.25, 0.75], ["Sb", "4b", 0, 0, 0.5], ["O", "4e", 0, 0.25, 0.1271], ["O", "4e", 0, 0.25, 0.4366], ["O", "4e", 0, 0.25, 0.8459], ["O", "16j", 0.1932, 0.0311, 0.6232]], "relaxed_in": "r²SCAN", "starting_structure": "a guess, made by putting other elements into another crystal's structure, and relaxing or resizing it with learned potentials"}, "ground_state": {"method": "r²SCAN", "program": "dft", "energy_above_hull_meV_per_atom": 0, "magnetic_order": "none"}, "notes_on_the_results": {"notes": ["The conductivity would be 14% higher without four-phonon scattering, and unchanged in the relaxation-time approximation.", "Our own correction for the longest sound waves, which phono3py's mesh samples poorly, gives 17% of the conductivity.", "The grains' walls are taken to scatter every phonon. The conductivity in grains includes 0.44 W/(m K) of tunnelling, which was calculated again with the walls' scattering added to the modes' widths. The values by axis within one grain include tunnelling.", "Tunnelling isn't calculated again for the mean values without four-phonon scattering and with one isotope of each element, but is held at 0.43 W/(m K).", "By the fitted force constants, the lowest optical mode at Γ is 58 cm⁻¹, with 98% of its kinetic energy on La (78% on La2 and 20% on La1); and the lowest mode of the waves that double the cell, at q = (0, 1/2, 1/2), is 62 cm⁻¹, with 95% of its kinetic energy on La (94% on La2). A mode can be low because its atoms are heavy, so these shares needn't show which atom is held most loosely.", "A separate calculation of its harmonic spectrum, by frozen waves, found no imaginary mode at its own wavevectors."]}, "run_times": {"this_property": ["Drawing of randomly displaced supercells: 3 s on 4 vCPUs (AMD EPYC).", "r²SCAN single point, 42 runs: from 9 s (110 atoms, 2 k-points) to 33 s (110 atoms, 2×2×2 k-mesh) on 16 vCPUs, summing to 11 min.", "r²SCAN single point, 26 runs: from 21 s (66 atoms, 4 k-points) to 33 s (88 atoms, 2 k-points) on 4 vCPUs (AMD EPYC), summing to 11 min.", "r²SCAN DFPT permittivity and Born charges with their ground state (22 atoms, 48 k-points, further k-points of its own for the field's response): 32 s on 16 vCPUs (AMD EPYC).", "phono3py and FourPhonon, phonon Boltzmann transport with three-phonon scattering and randomly sampled four-phonon processes, after a fit of force constants to given forces (22 atoms, 250 three-phonon q-points): 5.8 min on 16 vCPUs (AMD EPYC).", "Together these used 5.3 vCPU-hours."]}}